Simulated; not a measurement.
{"property": "segregation of a dopant, solute or vacancy to a planar fault", "host": "Mo", "host_structure": "bcc", "fault": "coherent twin boundary on (1 1 2)", "guest": "Fe on a site of Mo", "series": ["Guests on sites of Mo at the coherent twin boundary on (1 1 2) in bcc Mo"], "definition": "A segregation energy is that of the cell with the guest at a site, less that with it at the reference, 9.0 Å from the fault's middle. A negative one means that the fault binds the guest. The crystal is mirrored across the boundary.", "method": "r²SCAN, with plane waves and PAW, in a fixed periodic cell of 168 sites, in which the faults lie 18 Å apart and the guest 8.9 Å from its images. The learned potential PET-MAD, which knows no charge, relaxed 15 starts, with the guest or its neighbours pushed off each site. r²SCAN relaxed every atom, from each ideal site, keeping each start's symmetry, with each grain's centre held sideways. The plane waves faded out smoothly about a cutoff of 510 eV, with Gaussian smearing of 0.2 eV, and energies are taken to zero width. It was relaxed on 4×4×1 k-points, and its energy is on 7×7×2. The DFT code's search for lower electronic states ran on each final structure, on the coarser mesh, and included magnetic ones. PBEsol and RPBE repeated the main sites as single points on r²SCAN's structures, at 390 and 390 eV. The structures were scaled by 0.993 for PBEsol and 1.008 for RPBE, which brings the pure host to that functional's own volume. There is no spin–orbit coupling, and no vibration or temperature. Neighbours are listed out to 3.33 Å, or to 1.22 times the nearest one's distance if that is more.", "known_errors": "These segregation energies haven't been checked against measurements. Wider or longer cells, or denser k-meshes, moved the energies of ten substitutional solutes in nonmagnetic elemental metals by 0.005 eV (5%) on average, and at most by 0.02. Larger cells weren't tried in compounds. A search with three times the starts and no symmetry changed one of 13 cases drawn at random, none of them an interstitial, by over 0.01 eV. That was Ni in TiN, by 0.06, which can leave its site in several directions. A metal's expansion is an estimate, corrected by the finer mesh's stress and a guessed stiffness, and can differ by 0.05 Å from its relaxed structure's.", "segregation_energy_on_the_site_nearest_the_fault's_middle_eV": {"r2SCAN": 0.003, "PBEsol": -0.049, "RPBE": -0.018}, "agreement": "A method is within 0.01 of zero, so the sign is unsure. They span 0.052, or 223% of their mean size.", "lowest_site_near_the_fault": {"height_ang": -1.36, "segregation_energy_eV": {"r2SCAN": -0.177, "PBEsol": -0.256, "RPBE": -0.212}}, "sites": [{"height_ang": 0.0, "segregation_energy_eV": {"r2SCAN": 0.003, "PBEsol": -0.049, "RPBE": -0.018}, "r2SCAN": {"without_the_guest": {"neighbours_ang": "2 Mo at 2.729, 2 Mo at 2.762, 4 Mo at 2.767, 4 Mo at 3.171, 2 Mo at 3.186", "bader_charge_e": 0.0}, "neighbours_ang": "2 Mo at 2.728, 2 Mo at 2.740, 4 Mo at 2.760, 4 Mo at 3.128, 2 Mo at 3.174", "move_off_the_site_ang": 0.03, "bader_charge_e": -0.02, "moment_muB": 2.88, "segregation_on_the_coarser_mesh_eV": 0.021}}, {"height_ang": -1.36, "segregation_energy_eV": {"r2SCAN": -0.177, "PBEsol": -0.256, "RPBE": -0.212}, "r2SCAN": {"without_the_guest": {"neighbours_ang": "1 Mo at 2.698, 3 Mo at 2.711, 2 Mo at 2.729, 2 Mo at 2.767, 1 Mo at 3.130, 2 Mo at 3.143, 2 Mo at 3.171", "bader_charge_e": -0.02}, "neighbours_ang": "1 Mo at 2.660, 1 Mo at 2.668, 2 Mo at 2.686, 1 Mo at 2.711, 1 Mo at 2.719, 2 Mo at 2.772, 1 Mo at 3.060, 2 Mo at 3.097, 2 Mo at 3.156", "move_off_the_site_ang": 0.03, "bader_charge_e": -0.08, "moment_muB": 2.7, "segregation_on_the_coarser_mesh_eV": -0.177}}, {"height_ang": -2.61, "segregation_energy_eV": {"r2SCAN": 0.034}, "r2SCAN": {"without_the_guest": {"neighbours_ang": "2 Mo at 2.711, 1 Mo at 2.719, 2 Mo at 2.729, 2 Mo at 2.734, 1 Mo at 2.762, 4 Mo at 3.143, 1 Mo at 3.150, 1 Mo at 3.186", "bader_charge_e": 0.01}, "neighbours_ang": "3 Mo at 2.709, 1 Mo at 2.723, 3 Mo at 2.734, 1 Mo at 2.751, 4 Mo at 3.106, 1 Mo at 3.115, 1 Mo at 3.165", "move_off_the_site_ang": 0.0, "bader_charge_e": -0.01, "moment_muB": 2.82, "segregation_on_the_coarser_mesh_eV": 0.032}}, {"height_ang": -7.75, "segregation_energy_eV": {"r2SCAN": 0.011}, "r2SCAN": {"without_the_guest": {"neighbours_ang": "7 Mo at 2.728, 1 Mo at 2.735, 6 Mo at 3.150", "bader_charge_e": 0.0}, "neighbours_ang": "1 Mo at 2.719, 7 Mo at 2.730, 4 Mo at 3.114, 2 Mo at 3.118", "move_off_the_site_ang": 0.0, "bader_charge_e": 0.01, "moment_muB": 2.89, "segregation_on_the_coarser_mesh_eV": 0.006}}, {"height_ang": -9.04, "role": "the reference", "stands_at_eV": 0.0, "r2SCAN": {"without_the_guest": {"neighbours_ang": "8 Mo at 2.728, 6 Mo at 3.150", "bader_charge_e": 0.0}, "neighbours_ang": "2 Mo at 2.721, 6 Mo at 2.730, 6 Mo at 3.116", "move_off_the_site_ang": 0.0, "bader_charge_e": 0.01, "moment_muB": 2.89}}], "relaxation_volume_at_the_reference_from_the_cell's_pressure_r2SCAN_ang3": -2.8, "clean_fault_r2SCAN": {"energy_mJ_per_m2": 637, "expansion_along_the_normal_ang": 0.07, "volume_for_each_site_ang3": 15.7}, "perfect_crystal_r2SCAN": {"space_group": "Im-3m (229)", "unstrained_cell_to_which_the_indices_refer": {"a_ang": 3.151, "b_ang": 3.151, "c_ang": 3.151, "alpha": 90.0, "beta": 90.0, "gamma": 90.0}, "bulk_modulus_at_fixed_shape_and_sites_GPa": 272}, "structures_r2SCAN": {"about": "The atoms are those nearest the guest, in Å from it, with z along the fault's normal.", "cell_ang": [[0.0, -8.912, 0.0], [8.186, 4.456, 0.0], [0.0, 0.0, 36.151]], "at_a_height_of_0.0_ang": ["Fe 0.000 0.000 0.000", "Mo 2.727 0.000 0.000", "Mo -2.728 0.000 0.000", "Mo -0.872 0.000 -2.598", "Mo -0.872 0.000 2.598", "Mo 0.949 -2.217 -1.342", "Mo 0.949 -2.217 1.342", "Mo 0.949 2.217 -1.342", "Mo 0.949 2.217 1.342", "Mo -1.762 2.210 -1.339", "Mo -1.762 2.210 1.339", "Mo -1.762 -2.210 -1.339", "Mo -1.762 -2.210 1.339", "Mo 1.837 0.000 -2.588", "Mo 1.837 0.000 2.588", "Mo -3.608 0.000 -2.604", "Mo -3.608 0.000 2.604", "Mo 0.020 4.456 0.000", "Mo 0.049 -2.229 -3.891", "Mo 0.049 -2.229 3.891", "Mo 0.049 2.229 -3.891", "Mo 0.049 2.229 3.891", "Mo 3.679 -2.226 -1.355", "Mo 3.679 -2.226 1.355", "Mo 3.679 2.226 -1.355", "Mo 3.679 2.226 1.355"], "at_the_reference": ["Fe 0.000 0.000 0.000", "Mo -0.904 0.000 -2.567", "Mo 0.904 0.000 2.567", "Mo -0.912 2.231 1.282", "Mo 2.730 0.000 0.000", "Mo 0.912 2.231 -1.282", "Mo -0.912 -2.231 1.282", "Mo 0.912 -2.231 -1.282", "Mo -2.730 0.000 0.000", "Mo -1.803 0.000 2.540", "Mo 1.803 0.000 -2.540", "Mo -1.800 2.204 -1.268", "Mo 1.800 2.204 1.268", "Mo -1.800 -2.204 -1.268", "Mo 1.800 -2.204 1.268", "Mo 3.638 0.000 2.564", "Mo -3.638 0.000 -2.564", "Mo 0.003 2.229 3.854", "Mo -0.003 2.229 -3.854", "Mo 0.003 -2.229 3.854", "Mo -0.003 -2.229 -3.854", "Mo -3.639 -2.228 1.282", "Mo 3.639 2.228 -1.282", "Mo -3.639 2.228 1.282", "Mo 3.639 -2.228 -1.282", "Mo 0.000 -4.456 0.000"]}, "run_times": ["r²SCAN relaxation of the perfect crystal, in the DFT code (1 atoms): 13 s on 8 vCPUs (AMD EPYC).", "a search of a boundary's structures on the learned potential PET-MAD (28 atoms): 36 s on 16 vCPUs (Intel Xeon).", "r²SCAN relaxation of a fault, with single points of it and of the perfect crystal, in the DFT code, in which at least one calculation stopped for want of memory (28 atoms): 1,728 s on 16 vCPUs (AMD EPYC).", "a search of a guest's sites and forms on the learned potential PET-MAD (168 atoms): 67 s on 16 vCPUs (AMD EPYC 9755).", "r²SCAN runs of the wide cell without a guest, in the DFT code, 2 runs (168 atoms): 214 to 1,948 s each on 16 vCPUs (AMD EPYC).", "r²SCAN relaxation and single point of a guest at one site, in the DFT code, 5 runs (168 atoms): 115 to 124 s each on one H100.", "PBEsol search for the perfect crystal's volume, in the DFT code (1 atoms): 5 s on 8 vCPUs (AMD EPYC).", "PBEsol single points on r²SCAN's structures, in the DFT code, 3 runs (168 atoms): 50 to 53 s each on one H100.", "RPBE search for the perfect crystal's volume, in the DFT code (1 atoms): 6 s on 8 vCPUs (AMD EPYC).", "RPBE single points on r²SCAN's structures, in the DFT code, 3 runs (168 atoms): 47 to 50 s each on one H100."]}